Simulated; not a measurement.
{"material": "amorphous Si₄₅Y₃₉Ta₁₆ oxynitride with 25% N", "family": "silicate, aluminate and oxynitride glasses", "design": {"Al": 0, "Mg": 0, "Sr": 0, "La": 0, "Y": 39, "Sc": 0, "Ta": 16, "Ti": 0, "nitrogen": 25}, "nominal_atomic_percent": {"Si": 16.82, "Y": 14.58, "Ta": 5.98, "O": 46.97, "N": 15.66}, "method": "One small cell of this glass, which a learned potential quenched from the melt. r²SCAN in the DFT code relaxed the atoms without spin, in a cell whose volume the potential had set, and HSE06 was run on the result. A gap lies between a cell's highest filled and lowest empty levels at Γ, so tail and defect states count. The formation energy is from the elements' crystals and O₂ and N₂ molecules, with no correction. The quench is many orders of magnitude faster than any real melt's, and the glass has no hydrogen or pores, so a deposited film may be denser or lighter. This composition may crystallise, unmix or lose nitrogen when it is really melted.", "check_against_measurements": "None of these values has been checked against measurements.", "atoms_in_the_cell": {"N": 13, "O": 39, "Si": 14, "Ta": 5, "Y": 12}, "shows_crystalline_order": false, "formation_energy_ev_per_atom": -2.749, "r2scan_gap_ev": 3.004, "hse06_gap_ev": 3.916, "relaxation": {"converged": true, "steps": 9, "energy_change_ev": -0.254, "largest_force_left_ev_per_angstrom": 0.026}, "structure_from_the_learned_potential": {"cubic_cell_side_angstrom": 10.368, "positions_angstrom": {"N": [[9.946, 6.782, 0.375], [4.196, 6.61, 2.436], [8.015, 1.109, 5.376], [1.42, 9.328, 0.731], [5.325, 10.217, 5.243], [3.27, 9.14, 3.534], [4.194, 8.453, 0.552], [1.637, 0.489, 8.584], [4.025, 5.302, 7.639], [9.643, 9.446, 6.731], [3.44, 3.546, 0.38], [1.765, 8.18, 7.485], [3.502, 1.506, 3.763]], "O": [[3.432, 5.906, 4.988], [1.222, 3.552, 9.068], [5.065, 5.956, 9.934], [3.609, 0.687, 0.177], [10.193, 0.007, 4.098], [8.206, 3.985, 6.187], [3.412, 3.438, 5.737], [6.821, 8.297, 10.185], [7.322, 6.117, 1.318], [6.425, 8.325, 2.494], [4.239, 4.001, 3.33], [8.295, 8.779, 4.498], [6.314, 1.232, 0.173], [8.801, 4.3, 0.782], [8.767, 1.473, 1.127], [1.026, 4.433, 1.265], [0.516, 7.696, 5.101], [3.955, 9.367, 8.072], [1.494, 4.704, 6.645], [8.999, 6.228, 3.51], [4.08, 2.474, 8.178], [9.383, 9.349, 9.737], [6.632, 7.242, 6.714], [1.324, 1.801, 0.703], [8.061, 5.765, 9.0], [9.724, 6.811, 7.32], [7.312, 10.351, 8.233], [2.233, 6.55, 0.204], [8.769, 2.755, 8.947], [6.528, 0.846, 2.985], [9.415, 8.9, 1.918], [6.286, 3.625, 9.122], [9.246, 3.042, 3.932], [2.678, 0.208, 6.062], [1.14, 7.006, 2.461], [10.172, 2.351, 6.518], [5.814, 2.578, 4.885], [6.494, 3.392, 1.604], [5.985, 5.708, 4.292]], "Si": [[4.22, 2.815, 4.475], [3.033, 5.003, 6.29], [8.892, 2.636, 5.497], [3.692, 0.021, 4.612], [6.407, 1.009, 4.61], [8.492, 5.827, 0.215], [2.039, 0.383, 10.281], [4.436, 5.589, 3.72], [0.99, 6.065, 1.071], [9.07, 10.072, 5.257], [1.78, 3.372, 0.216], [2.439, 9.711, 7.51], [10.244, 8.576, 0.49], [0.282, 8.014, 6.718]], "Ta": [[9.847, 7.797, 3.556], [4.451, 4.11, 9.226], [7.653, 2.764, 0.156], [5.619, 7.25, 1.032], [2.929, 8.156, 1.987]], "Y": [[10.321, 1.561, 2.608], [7.925, 8.21, 8.219], [7.633, 4.579, 3.097], [3.439, 7.333, 8.944], [4.677, 1.98, 1.676], [9.409, 0.739, 8.295], [9.952, 4.595, 7.796], [5.294, 0.599, 8.663], [2.026, 2.345, 7.217], [6.118, 8.102, 4.676], [6.605, 5.201, 7.196], [7.39, 9.929, 1.297]]}}, "structure_relaxed_by_dft": {"cubic_cell_side_angstrom": 10.368, "positions_angstrom": {"N": [[9.951, 6.731, 0.353], [4.215, 6.597, 2.442], [7.998, 1.126, 5.406], [1.457, 9.256, 0.669], [5.329, 10.201, 5.204], [3.208, 9.162, 3.535], [4.164, 8.455, 0.591], [1.647, 0.481, 8.564], [4.071, 5.305, 7.634], [9.672, 9.478, 6.662], [3.458, 3.515, 0.377], [1.783, 8.17, 7.431], [3.518, 1.515, 3.764]], "O": [[3.394, 5.928, 5.008], [1.213, 3.537, 9.076], [5.069, 5.964, 9.942], [3.626, 0.662, 0.152], [10.214, 0.27, 4.083], [8.171, 3.991, 6.253], [3.405, 3.452, 5.752], [6.833, 8.334, 10.206], [7.307, 6.102, 1.322], [6.428, 8.332, 2.494], [4.247, 4.015, 3.355], [8.39, 8.847, 4.397], [6.352, 1.181, 0.19], [8.785, 4.266, 0.774], [8.778, 1.483, 1.171], [1.012, 4.351, 1.288], [0.485, 7.717, 5.053], [3.956, 9.356, 8.11], [1.504, 4.744, 6.704], [8.918, 6.177, 3.598], [4.079, 2.482, 8.194], [9.405, 9.329, 9.711], [6.659, 7.283, 6.705], [1.343, 1.755, 0.696], [8.048, 5.775, 9.003], [9.738, 6.845, 7.323], [7.321, 10.355, 8.198], [2.229, 6.418, 0.156], [8.749, 2.744, 8.961], [6.528, 0.87, 2.992], [9.463, 8.83, 1.902], [6.296, 3.607, 9.164], [9.153, 3.117, 3.956], [2.711, 0.218, 6.072], [1.122, 6.919, 2.455], [10.16, 2.39, 6.513], [5.802, 2.584, 4.89], [6.448, 3.381, 1.577], [5.953, 5.717, 4.365]], "Si": [[4.211, 2.832, 4.486], [3.039, 5.018, 6.315], [8.855, 2.666, 5.527], [3.688, 0.025, 4.616], [6.411, 1.023, 4.617], [8.467, 5.795, 0.227], [2.058, 0.333, 10.254], [4.411, 5.608, 3.75], [0.985, 5.99, 1.041], [9.125, 10.146, 5.197], [1.797, 3.323, 0.211], [2.461, 9.699, 7.5], [10.272, 8.555, 0.458], [0.289, 8.037, 6.686]], "Ta": [[9.845, 7.684, 3.514], [4.479, 4.117, 9.257], [7.647, 2.714, 0.153], [5.601, 7.291, 1.011], [2.924, 8.129, 2.02]], "Y": [[10.352, 1.772, 2.613], [7.937, 8.227, 8.237], [7.492, 4.569, 3.054], [3.418, 7.307, 8.943], [4.693, 1.912, 1.679], [9.391, 0.733, 8.264], [9.931, 4.633, 7.815], [5.289, 0.605, 8.681], [2.04, 2.341, 7.239], [6.182, 8.127, 4.655], [6.549, 5.256, 7.16], [7.46, 9.902, 1.365]]}}, "run_times": ["a learned potential's quench at 7 K/ps in LAMMPS, 4 melts to a run, 4 runs (399 to 401 atoms): 2,726 to 4,546 s each on 4 vCPUs (AMD EPYC, Intel Xeon).", "a learned potential's quench of 6 small cells in LAMMPS (83 atoms): 291 s on 4 vCPUs (AMD EPYC).", "r²SCAN relaxation, 6 runs (83 atoms): 76 to 144 s each on 16 vCPUs (AMD EPYC, Intel Xeon).", "r²SCAN single point, 6 runs (83 atoms): 9 to 27 s each on 16 vCPUs (Intel Xeon).", "HSE06 single point, 6 runs (83 atoms): 15 to 53 s each on 16 vCPUs (AMD EPYC, Intel Xeon)."]}